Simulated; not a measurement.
{"formula": "CsTiSe2S", "space_group": "P-1", "property": "orbital make-up of the electronic states", "method": {"name": "r²SCAN+rVV10, with Löwdin's projections of the states", "program": "our DFT code", "known_error": "In our tests on 61 crystals, our DFT code and VASP agreed within 0.05 eV on a centre and 1 point on a share nine times in ten, but another choice of orbitals often changes a share by 10 to 60% of itself, and typically moves a centre by 0.1 eV, or by 0.3 for an early metal's d and 0.7 for a metal's p."}, "notes": ["Our DFT code projects the states on free atoms' orbitals, made orthogonal by Löwdin's method, and our own script averages over energy, so counts and shares are approximate.", "A shell's centre is the mean energy of the middle 80% of its filled states, over all its element's atoms, and its marks are the means around their 10% and 90% points. Its count includes its share of the bonds, so a formally empty shell has one too.", "Energies are from the valence-band top, and states are counted down to −17 eV. A shell may have gaps between its marks, so its centre is a mean and needn't be a level. Weight in a distant band can pull a mark far out, and the centre too.", "The shares of the highest filled and the lowest empty state are means over any states that are degenerate with them. Those within 0.3 eV can differ, since a flatter band nearby can outweigh that state.", "The rest of the states lies in shells that aren't named, such as most elements' outer s, or in no orbital, as between the atoms. Most metals' empty p shells aren't projected on, so their neighbours' counts and shares take in part of that weight.", "The empty d shell of Cs isn't projected on, so the other atoms' shares take in part of that weight.", "These states are calculated without spin–orbit coupling, which would split Cs 5p and Se 4p."], "caution": "The crystal's structure or ground state is in some doubt; see the notes after the results.", "values": {"filled_shells": {"Cs 5p": {"electrons_per_atom": 6.0, "centre_eV": -7.89, "lower_mark_eV": -8.2, "upper_mark_eV": -7.7}, "Ti 3d": {"electrons_per_atom": 2.7, "centre_eV": -2.26, "lower_mark_eV": null, "upper_mark_eV": -1.0}, "Se 4p": {"electrons_per_atom": 4.6, "centre_eV": -1.91, "lower_mark_eV": -4.0, "upper_mark_eV": -0.4}, "S 3p": {"electrons_per_atom": 4.7, "centre_eV": -2.41, "lower_mark_eV": -3.6, "upper_mark_eV": -0.8}}, "shares_within_0.3_eV_of_the_valence_band_top_percent": {"Se 4p": 86, "S 3p": 7, "Ti 3d": 4, "the rest": 3}, "shares_within_0.3_eV_of_the_conduction_band_bottom_percent": {"Ti 3d": 80, "Se 4p": 10, "S 3p": 5, "the rest": 5}, "shares_of_the_highest_filled_state_percent": {"Se 4p": 90, "S 3p": 5, "Ti 3d": 2, "the rest": 3}, "shares_of_the_lowest_empty_state_percent": {"Ti 3d": 81, "Se 4p": 9, "S 3p": 4, "the rest": 6}}, "structure": {"cell": {"a": 6.35, "b": 8.022, "c": 7.64, "alpha": 120.09, "beta": 108.21, "gamma": 96.68}, "sites": [["Cs", "2i", 0.2735, 0.1379, 0.3027], ["Ti", "2i", 0.2197, 0.5022, 0.9362], ["Se", "2i", 0.1859, 0.6024, 0.6673], ["Se", "2i", 0.3731, 0.2271, 0.8803], ["S", "2i", 0.1783, 0.6835, 0.2642]], "relaxed_in": "r²SCAN+rVV10", "starting_structure": "a guess, made by putting other elements into another crystal's structure, and relaxing or resizing it with learned potentials"}, "ground_state": {"method": "r²SCAN+rVV10", "program": "our DFT code", "energy_above_hull_meV_per_atom": 4, "magnetic_order": "none"}, "notes_on_the_results": {"notes": ["Part of Ti 3d lies far down, among the s bands, which pull its lower mark down to −6.5 eV, so that isn't given as a value.", "The highest energy at which Cs 5p holds most of the states is −7.65 eV, and the next band begins 3.35 eV above that.", "The remaining notes are on the crystal's structure and ground state.", "The crystal's relaxation moved far from the starting structure.", "At its size, the gap in r²SCAN+rVV10 is typically 20 to 40% too narrow, by our tests, and can be under half the real one."]}, "run_times": {"this_property": ["Our DFT code, r²SCAN+rVV10 single point with density of states (10 atoms, 80 k-points, 891-point k-mesh for the density of states): 76 s on 16 vCPUs (Intel Xeon)."]}}